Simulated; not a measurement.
{"material": "amorphous Ge₂₆Sb₁₀As₆Se₃₃.₆Te₂₄.₄", "family": "chalcogenide glasses", "design": {"Ge": 26, "As": 6, "Sb": 10, "Si": 0, "Ga": 0, "chalcogens": {"Se": 58, "Te": 42}}, "nominal_atomic_percent": {"Ge": 26, "Sb": 10, "As": 6, "Se": 33.64, "Te": 24.36}, "method": "One small cell of this glass, which a learned potential quenched from the melt. r²SCAN-D3 in the DFT code relaxed the atoms without spin, in a cell whose volume the potential had set, and HSE06 was run on the result. A gap lies between a cell's highest filled and lowest empty levels at Γ. The gap without tail states leaves about four orbitals per hundred atoms out of each band. The formation energy is from the elements' crystals, with no correction. The quench is many orders of magnitude faster than any real melt's, and the glass has no hydrogen or pores, so a deposited film may be denser or lighter. This composition may crystallise or unmix when it is really melted. In tests r²SCAN-D3 lowered the potential's resting cells by 20 to 75 meV/atom, so the potential's structures are approximate.", "check_against_measurements": "None of these values has been checked against measurements.", "atoms_in_the_cell": {"As": 6, "Ge": 21, "Sb": 8, "Se": 27, "Te": 19}, "shows_crystalline_order": false, "formation_energy_ev_per_atom": -0.066, "r2scan_gap_ev": 0.728, "r2scan_gap_without_tail_states_ev": 1.307, "hse06_gap_ev": 1.054, "hse06_gap_without_tail_states_ev": 1.714, "relaxation": {"converged": true, "steps": 9, "energy_change_ev": -1.959, "largest_force_left_ev_per_angstrom": 0.045}, "structure_from_the_learned_potential": {"cubic_cell_side_angstrom": 13.665, "positions_angstrom": {"As": [[2.511, 11.426, 6.039], [2.432, 7.018, 0.346], [4.185, 6.219, 8.083], [6.839, 12.361, 5.146], [11.54, 7.489, 10.404], [6.532, 5.835, 7.165]], "Ge": [[3.398, 6.058, 3.966], [5.812, 2.4, 5.283], [6.515, 8.534, 4.593], [7.505, 0.216, 11.309], [10.286, 2.545, 11.805], [13.066, 7.447, 2.448], [0.728, 9.557, 9.157], [0.778, 5.563, 7.931], [3.971, 8.516, 7.162], [2.773, 8.998, 4.94], [4.153, 3.507, 3.691], [0.252, 13.467, 7.976], [12.073, 1.421, 1.476], [1.689, 1.644, 9.826], [1.821, 2.801, 0.77], [0.465, 11.992, 1.965], [12.41, 9.83, 13.067], [10.565, 5.26, 6.757], [3.224, 8.163, 11.935], [11.413, 7.365, 7.894], [12.215, 2.952, 8.382]], "Sb": [[9.706, 3.867, 1.386], [6.23, 10.339, 11.919], [9.167, 7.989, 13.598], [5.383, 4.959, 13.189], [2.568, 4.685, 12.552], [8.392, 11.618, 8.979], [3.654, 0.91, 13.647], [10.669, 9.33, 4.634]], "Se": [[9.661, 13.033, 10.796], [6.348, 6.089, 4.729], [12.903, 4.163, 6.393], [13.657, 1.581, 13.403], [9.792, 8.88, 7.066], [3.656, 10.457, 12.351], [0.501, 11.415, 13.316], [10.85, 4.689, 12.887], [11.936, 9.882, 10.637], [12.246, 13.153, 2.848], [6.781, 8.929, 0.35], [6.206, 12.947, 9.547], [0.055, 3.383, 10.215], [4.557, 6.656, 1.42], [5.053, 0.172, 5.79], [10.165, 4.017, 8.837], [2.807, 5.062, 6.453], [12.802, 7.533, 0.039], [1.428, 7.594, 10.477], [0.155, 11.633, 6.465], [11.88, 3.423, 2.73], [11.067, 6.922, 3.674], [1.962, 1.352, 7.468], [9.835, 1.342, 0.501], [8.362, 9.438, 3.419], [11.745, 0.72, 7.764], [0.708, 13.175, 10.297]], "Te": [[3.25, 10.692, 8.514], [8.244, 2.369, 4.262], [0.106, 8.019, 6.84], [6.452, 9.313, 7.079], [7.584, 2.794, 11.386], [3.973, 2.136, 10.968], [2.81, 13.032, 2.719], [5.45, 2.644, 1.435], [8.949, 7.699, 10.747], [6.23, 3.283, 7.687], [1.892, 1.996, 3.499], [0.942, 5.408, 3.032], [7.915, 13.594, 3.059], [5.412, 7.131, 10.921], [8.887, 13.108, 6.656], [6.602, 12.758, 13.486], [10.172, 10.59, 0.4], [0.401, 9.71, 3.358], [4.672, 9.855, 3.309]]}}, "structure_relaxed_by_dft": {"cubic_cell_side_angstrom": 13.665, "positions_angstrom": {"As": [[2.751, 11.287, 6.328], [2.55, 7.096, 0.65], [4.242, 6.032, 8.283], [6.956, 12.251, 5.073], [11.421, 7.557, 10.488], [6.597, 5.597, 7.449]], "Ge": [[3.227, 6.414, 4.225], [5.642, 2.312, 5.031], [6.741, 8.455, 4.959], [7.559, 0.364, 11.055], [10.365, 2.757, 11.376], [13.161, 7.631, 2.523], [0.741, 9.645, 9.269], [1.088, 5.492, 7.987], [4.284, 8.336, 7.375], [2.932, 8.883, 5.323], [4.106, 3.595, 3.377], [0.422, 13.511, 7.757], [11.807, 1.412, 1.491], [1.79, 1.639, 9.726], [1.763, 2.634, 0.547], [0.201, 12.023, 2.004], [12.305, 9.82, 13.195], [10.627, 5.32, 6.713], [3.157, 8.212, 12.138], [11.423, 7.438, 7.933], [12.281, 2.889, 8.289]], "Sb": [[9.47, 3.802, 0.966], [6.144, 10.394, 11.807], [8.92, 7.954, 13.652], [4.923, 4.783, 12.914], [2.048, 4.936, 12.765], [8.408, 11.728, 8.876], [3.539, 0.751, 13.446], [10.771, 9.645, 4.537]], "Se": [[9.742, 13.242, 10.55], [6.549, 6.001, 5.039], [12.989, 4.312, 6.472], [13.414, 1.536, 13.44], [10.312, 9.406, 7.107], [3.63, 10.544, 12.48], [0.221, 11.585, 13.327], [10.903, 4.749, 12.731], [11.813, 9.921, 10.848], [11.95, 13.137, 2.878], [6.647, 9.108, 0.35], [6.24, 13.152, 9.273], [13.628, 3.134, 10.242], [4.727, 6.368, 1.334], [5.081, 0.04, 5.518], [10.196, 3.827, 8.766], [2.952, 5.008, 6.322], [12.953, 7.561, 0.138], [1.302, 7.696, 10.721], [0.363, 11.594, 6.414], [11.439, 3.377, 2.731], [11.166, 7.19, 3.758], [2.062, 1.525, 7.341], [9.745, 1.285, 0.276], [8.351, 9.48, 3.562], [11.897, 0.7, 7.513], [0.97, 13.082, 10.046]], "Te": [[3.38, 10.366, 8.758], [8.094, 2.309, 4.047], [0.248, 7.937, 7.082], [6.813, 9.066, 7.462], [7.599, 2.93, 11.433], [4.033, 2.174, 10.895], [2.455, 13.152, 2.811], [5.357, 2.256, 1.337], [8.772, 7.654, 10.828], [6.168, 3.005, 7.501], [1.656, 2.211, 3.203], [0.82, 5.561, 3.373], [7.935, 13.474, 2.962], [5.292, 7.156, 11.0], [9.055, 13.007, 6.462], [6.706, 12.793, 13.172], [10.11, 10.459, 0.661], [0.721, 9.807, 3.348], [4.826, 9.579, 3.614]]}}, "run_times": ["a learned potential's quench at 0.5 K/ps in LAMMPS, 4 melts to a run, 4 runs (399 to 401 atoms): 7,086 to 7,367 s each on 4 vCPUs (AMD EPYC).", "a learned potential's quench of 6 small cells in LAMMPS (80 atoms): 300 s on 4 vCPUs (AMD EPYC).", "r²SCAN-D3 relaxation, 6 runs (77 to 83 atoms): 137 to 340 s each on 16 vCPUs (AMD EPYC, Intel Xeon).", "r²SCAN-D3 single point, 6 runs (77 to 83 atoms): 11 to 29 s each on 16 vCPUs (AMD EPYC, Intel Xeon).", "HSE06 single point, 6 runs (77 to 83 atoms): 40 to 95 s each on 16 vCPUs (AMD EPYC, Intel Xeon)."]}